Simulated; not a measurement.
{"series": "Pairs of N on a site of O with a defect between the sites in wurtzite ZnO, at the charge +1", "what_changes": "the partner", "about": "These values are gathered from the members' own records, and the series may have further members that aren't given here. A pair of members is compared in the methods that have both. The methods disagree on it if two put it in opposite orders, each by more than any stated margin, and it's otherwise too close to tell if one is within that margin. Signs are counted likewise. A percentage is null where the mean size is within the margin. Agreement between methods doesn't show that they're right.", "quantities": [{"quantity": "the relaxation volume with the Fermi level tied to the conduction band's edge, in Å³", "methods_and_checks": ["Plane-wave PAW DFT, from supercells' stresses, with each method on its own lattice. Against measurements, and as a share of their mean size, HSE06 missed the volumes of 12 dopants in Si, Ge, GaAs and diamond by 20% on average, the pressure shifts of 16 levels in Si, Ge, GaAs and InP by 19%, and the traceless dipoles of 6 defects in Si and diamond by 26%, with every clear sign right. Most of those levels' shifts are largely the band's own. No other host was checked, and so no oxide or nitride."], "members": [{"member": "an interstitial H", "HSE06": 11.8, "DD-r²SCAN": 11.4, "HSEsol": 10.4}, {"member": "an interstitial Li", "HSE06": 10.1, "DD-r²SCAN": 9.7, "r²SCAN": 8.0}, {"member": "an interstitial Zn", "HSE06": 16.2, "DD-r²SCAN": 15.4, "r²SCAN": 15.3, "HSEsol": 15.2}], "agreement": {"margin": 0.7, "all methods": {"on_each_member's_sign": {"agree": 3, "disagree": 0}, "on_each_pair's_order": {"agree": 3, "disagree": 0}}, "DD-r²SCAN against HSE06": {"on_each_member's_sign": {"agree": 3, "disagree": 0}, "on_each_pair's_order": {"agree": 3, "disagree": 0}, "mean_difference": -0.533, "mean_absolute_difference_as_percent_of_the_mean_size": 4.2, "mean_absolute_difference_in_changes_between_members_as_percent_of_their_mean_size": 6.6}, "HSEsol against HSE06": {"on_each_member's_sign": {"agree": 2, "disagree": 0}, "on_each_pair's_order": {"agree": 1, "disagree": 0}, "mean_difference": -1.2, "mean_absolute_difference_as_percent_of_the_mean_size": 8.6, "mean_absolute_difference_in_changes_between_members_as_percent_of_their_mean_size": 9.1}, "r²SCAN against HSE06": {"on_each_member's_sign": {"agree": 2, "disagree": 0}, "on_each_pair's_order": {"agree": 1, "disagree": 0}, "mean_difference": -1.5, "mean_absolute_difference_as_percent_of_the_mean_size": 11.4, "mean_absolute_difference_in_changes_between_members_as_percent_of_their_mean_size": 19.7}}}]}